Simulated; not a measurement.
{"formula": "Ti3Ta2Ge3", "space_group": "P6_3/mcm", "property": "orbital make-up of the electronic states", "method": {"name": "r²SCAN, with Löwdin's projections of the states", "program": "our DFT code", "known_error": "In our tests on 61 crystals, our DFT code and VASP agreed within 0.05 eV on a centre and 1 point on a share nine times in ten, but another choice of orbitals often changes a share by 10 to 60% of itself, and typically moves a centre by 0.1 eV, or by 0.3 for an early metal's d and 0.7 for a metal's p."}, "notes": ["Our DFT code projects the states on free atoms' orbitals, made orthogonal by Löwdin's method, and our own script averages over energy, so counts and shares are approximate.", "A shell's centre is the mean energy of the middle 80% of its filled states, over all its element's atoms, and its marks are the means around their 10% and 90% points. Its count includes its share of the bonds, so a formally empty shell has one too.", "Energies are from the Fermi level, and states are counted down to −17 eV. A shell may have gaps between its marks, so its centre is a mean and needn't be a level. Weight in a distant band can pull a mark far out, and the centre too.", "Densities of states are of both spins, and are converged to about 5%, except beside narrow peaks and in dips. Those at the Fermi level are averaged over about 0.1 eV, so beside a steep edge they take in its tail.", "The rest of the states lies in shells that aren't named, such as most elements' outer s, or in no orbital, as between the atoms. Most metals' empty p shells aren't projected on, so their neighbours' counts and shares take in part of that weight.", "These states are calculated without spin–orbit coupling, which would split Ta 5d."], "values": {"filled_shells": {"Ti 3d": {"electrons_per_atom": 2.9, "centre_eV": -1.78, "lower_mark_eV": -4.9, "upper_mark_eV": -0.4}, "Ta 5d": {"electrons_per_atom": 4.2, "centre_eV": -2.73, "lower_mark_eV": -6.7, "upper_mark_eV": -0.7}, "Ge 4s": {"electrons_per_atom": 1.3, "centre_eV": -9.65, "lower_mark_eV": -11.0, "upper_mark_eV": -6.4}, "Ge 4p": {"electrons_per_atom": 3.1, "centre_eV": -3.61, "lower_mark_eV": -5.9, "upper_mark_eV": -1.8}}, "states_at_the_fermi_level_per_eV_per_atom": 0.65, "mean_states_per_eV_per_atom_in_ranges_from_the_fermi_level": {"−1.5 to 0 eV": 0.63, "−0.3 to 0 eV": 0.51, "0 to 0.3 eV": 0.89, "0 to 1.5 eV": 0.85}, "shares_at_the_fermi_level_percent": {"Ti 3d": 64, "Ta 5d": 26, "Ge 4p": 4, "Ge 4s": 1, "the rest": 5}, "states_at_the_fermi_level_per_eV_per_atom_of_its_element": {"Ti 3d": 1.12, "Ta 5d": 0.69, "Ge 4s": 0.012, "Ge 4p": 0.062}}, "structure": {"cell": {"a": 7.62, "c": 5.305}, "sites": [["Ti", "6g", 0.2608, 0, 0.25], ["Ta", "4d", "1/3", "2/3", 0], ["Ge", "6g", 0.6192, 0, 0.25]], "relaxed_in": "r²SCAN", "starting_structure": "a guess, made by putting other elements into a structure that a learned potential had relaxed, and scaling its cell"}, "ground_state": {"method": "r²SCAN", "program": "our DFT code", "energy_above_hull_meV_per_atom": 33, "magnetic_order": "none"}, "notes_on_the_results": {"notes": ["Within 1.5 eV of the Fermi level the density of states, per eV and atom and averaged over about 0.1 eV, is highest (1.14) at −1.05 eV. It stays above half of that from −2.73 to −0.88 eV, which reaches beyond those 1.5 eV. Within 1.5 eV of the Fermi level it is lowest (0.31) at −0.75 eV."]}, "run_times": {"this_property": ["Our DFT code, r²SCAN single point with density of states (16 atoms, 252 k-points, 1,300-point k-mesh for the density of states): 27 s on 16 vCPUs (AMD EPYC)."]}}